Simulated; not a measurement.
{"material": "Li2AuGa", "structure_type": "space group F-43m", "space_group": "F-43m (216)", "method": "Plane-wave PAW DFT in our DFT code, on a perfect, fully ordered crystal. r²SCAN, PBEsol and RPBE each relaxed it at 0 K within its space group, and searched its primitive cell for a lower electronic or magnetic state. Each keeps its own lattice. The main method is r²SCAN, whose lattice and moments any further method takes, with no such search. Spin–orbit coupling is left out unless it's named. The values are thermal means at 295 K over the interpolated bands' Fermi surface, of both spins. ρλ is the resistivity times the mean free path if every state has the same path, and at equal specularity and reflection a lower one usually means that walls and grain boundaries cost less. Its mean is that of the mean conductivity. The ballistic conductance is per area of the named plane. Sheets are counted in the double-zone scheme where the space group sticks bands together. VASP's values are at 0 K, by linear tetrahedra on its own bands. A separate HSE06 run did search for a lower state, and the doubts give its result. These values have no lab check of their own.", "conventional_cell_by_method": {"r²SCAN": {"a_A": 6.1713}, "PBEsol": {"a_A": 6.1395}, "RPBE": {"a_A": 6.3134}}, "primitive_cell_in_r²SCAN": {"vectors_A": [[0.0, 3.0856, 3.0856], [3.0856, 0.0, 3.0856], [3.0856, 3.0856, 0.0]], "fractional_sites": [["Li", 0.0, 0.0, 0.0], ["Li", 0.25, 0.25, 0.25], ["Au", 0.5, 0.5, 0.5], ["Ga", 0.75, 0.75, 0.75]]}, "by_method": {"r²SCAN": {"rho_lambda_1e-16_ohm_m2": 8.97, "ballistic_conductance_1e15_S_m2": {"(001)": 0.848, "(110)": 0.824, "(111)": 0.839, "mean over all planes": 0.836}, "area_of_both_spins_per_A2": 34.1, "mean_speed_1e5_m_s": 11.3, "states_per_eV_and_atom": 0.284}, "PBEsol": {"rho_lambda_1e-16_ohm_m2": 8.86, "ballistic_conductance_1e15_S_m2": {"(001)": 0.86, "(110)": 0.835, "(111)": 0.849, "mean over all planes": 0.847}, "area_of_both_spins_per_A2": 34.5, "mean_speed_1e5_m_s": 10.8, "states_per_eV_and_atom": 0.295}, "RPBE": {"rho_lambda_1e-16_ohm_m2": 9.48, "ballistic_conductance_1e15_S_m2": {"(001)": 0.803, "(110)": 0.78, "(111)": 0.796, "mean over all planes": 0.792}, "area_of_both_spins_per_A2": 32.3, "mean_speed_1e5_m_s": 10.4, "states_per_eV_and_atom": 0.313}, "r²SCAN with spin–orbit coupling": {"rho_lambda_1e-16_ohm_m2": 9.14, "ballistic_conductance_1e15_S_m2": {"(001)": 0.825, "(110)": 0.81, "(111)": 0.828, "mean over all planes": 0.82}, "area_of_both_spins_per_A2": 33.4, "mean_speed_1e5_m_s": 11.0, "states_per_eV_and_atom": 0.285}, "LAK": {"rho_lambda_1e-16_ohm_m2": 8.93, "ballistic_conductance_1e15_S_m2": {"(001)": 0.852, "(110)": 0.828, "(111)": 0.843, "mean over all planes": 0.84}, "area_of_both_spins_per_A2": 34.2, "mean_speed_1e5_m_s": 11.6, "states_per_eV_and_atom": 0.278}, "TASK": {"rho_lambda_1e-16_ohm_m2": 9.03, "ballistic_conductance_1e15_S_m2": {"(001)": 0.842, "(110)": 0.819, "(111)": 0.834, "mean over all planes": 0.83}, "area_of_both_spins_per_A2": 33.8, "mean_speed_1e5_m_s": 12.0, "states_per_eV_and_atom": 0.267}, "HSE06": {"rho_lambda_1e-16_ohm_m2": 8.9, "ballistic_conductance_1e15_S_m2": {"(001)": 0.855, "(110)": 0.83, "(111)": 0.847, "mean over all planes": 0.843}, "area_of_both_spins_per_A2": 34.4, "mean_speed_1e5_m_s": 12.5, "states_per_eV_and_atom": 0.258}, "r²SCAN in VASP": {"rho_lambda_1e-16_ohm_m2": 8.98, "ballistic_conductance_1e15_S_m2": {"(001)": 0.845, "(110)": 0.825, "(111)": 0.839, "mean over all planes": 0.835}, "area_of_both_spins_per_A2": 34.0, "mean_speed_1e5_m_s": 11.3, "states_per_eV_and_atom": 0.285}}, "mean_rho_lambda": {"range_across_methods_as_percent_of_their_mean": 6.9, "over_copper's_in_the_same_functional": {"r²SCAN": 1.36, "PBEsol": 1.36, "RPBE": 1.37, "r²SCAN with spin–orbit coupling": 1.39, "LAK": 1.36, "TASK": 1.37, "HSE06": 1.35, "r²SCAN in VASP": 1.37}}, "sheets_in_r²SCAN_at_0_K_with_at_least_1_percent_of_the_area": [{"copies": 1, "form": "open", "percent_of_the_area": 44.0, "mean_speed_1e5_m_s": 9.29}, {"copies": 1, "form": "open", "percent_of_the_area": 43.0, "mean_speed_1e5_m_s": 12.1}, {"copies": 1, "form": "closed, around holes", "percent_of_the_area": 12.0, "mean_speed_1e5_m_s": 15.5}], "percent_of_the_projected_states_within_0.1_eV_of_the_Fermi_level_in_r²SCAN": {"Li s": 6, "Li p": 5, "Au s": 4, "Au p": 6, "Au d": 10, "Ga s": 5, "Ga p": 64}, "notes_on_the_results": {"doubts": ["In HSE06 the program warned of a possible lower state, with a gap or unpaired spins, though true metals can get that warning too. A search of the primitive cell found none."]}, "run_times": ["r²SCAN relaxation of the crystal, with a search for lower electronic states, in our DFT code (4 atoms): 24 s on 32 vCPUs (AMD EPYC).", "PBEsol relaxation of the crystal, with a search for lower electronic states, in our DFT code (4 atoms): 15 s on 32 vCPUs (AMD EPYC).", "RPBE relaxation of the crystal, with a search for lower electronic states, in our DFT code (4 atoms): 15 s on 32 vCPUs (AMD EPYC).", "r²SCAN Fermi surface, in our DFT code (4 atoms): 11 s on 16 vCPUs (Intel Xeon).", "PBEsol Fermi surface, in our DFT code (4 atoms): 13 s on 16 vCPUs (Intel Xeon).", "RPBE Fermi surface, in our DFT code (4 atoms): 7 s on 16 vCPUs (AMD EPYC 9755).", "r²SCAN with spin–orbit coupling Fermi surface, in our DFT code (4 atoms): 15 s on 16 vCPUs (Intel Xeon).", "LAK Fermi surface, in our DFT code (4 atoms): 18 s on 16 vCPUs (Intel Xeon).", "TASK Fermi surface, in our DFT code (4 atoms): 16 s on 16 vCPUs (Intel Xeon).", "HSE06 Fermi surface, in our DFT code (4 atoms): 33 s on 16 vCPUs (Intel Xeon).", "HSE06 Fermi surface after a search for lower electronic states, in our DFT code (4 atoms): 66 s on 16 vCPUs (Intel Xeon 6975P-C)."]}